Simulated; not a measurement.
{"series": "Competing phases: perovskite ATiO₃ with 4 Ba for A and 4 Zr for Ti in 8 formula units, with its cations in a quasi-random order, stress-free", "what_changes": "A", "about": "These values are gathered from the members' own records, and the series may have further members that aren't given here. A pair of members is compared in the methods that have both. The methods disagree on it if two put it in opposite orders, each by more than any stated margin, and it's otherwise too close to tell if one is within that margin. Signs are counted likewise. A percentage is null where the mean size is within the margin. Agreement between methods doesn't show that they're right.", "quantities": [{"quantity": "its energy over the compounds into which it could split, in meV per formula unit", "methods_and_checks": ["DFT in VASP at 0 K, in small ordered cells, from structures that the learned potential PET-MAD proposed. Each functional has its own relaxations, but for HSE06, which is on the r²SCAN+rVV10 structures. For such cells it has no check against measurements. A doped cell is one arrangement in one shape of cell, either of which can decide the sign of a change."], "members": [{"member": "Ca", "note": "As the cell repeats, its added Ba and Zr atoms form an endless network of sites under 4 Å apart. ", "r²SCAN+rVV10": 290.8, "PBEsol": 241.6, "LDA": 268.5, "HSE06": 271.1}, {"member": "Sr", "note": "As the cell repeats, its added Ba and Zr atoms form an endless network of sites under 4 Å apart.", "r²SCAN+rVV10": 173.5, "PBEsol": 143.9, "LDA": 161.6, "HSE06": 162.4}], "agreement": {"margin": 1.5, "all methods": {"on_each_member's_sign": {"agree": 2, "disagree": 0}, "on_each_pair's_order": {"agree": 1, "disagree": 0}}, "PBEsol against r²SCAN+rVV10": {"on_each_member's_sign": {"agree": 2, "disagree": 0}, "on_each_pair's_order": {"agree": 1, "disagree": 0}, "mean_difference": -39.4, "mean_absolute_difference_as_percent_of_the_mean_size": 17.0, "mean_absolute_difference_in_changes_between_members_as_percent_of_their_mean_size": 16.7}, "LDA against r²SCAN+rVV10": {"on_each_member's_sign": {"agree": 2, "disagree": 0}, "on_each_pair's_order": {"agree": 1, "disagree": 0}, "mean_difference": -17.1, "mean_absolute_difference_as_percent_of_the_mean_size": 7.4, "mean_absolute_difference_in_changes_between_members_as_percent_of_their_mean_size": 8.9}, "HSE06 against r²SCAN+rVV10": {"on_each_member's_sign": {"agree": 2, "disagree": 0}, "on_each_pair's_order": {"agree": 1, "disagree": 0}, "mean_difference": -15.4, "mean_absolute_difference_as_percent_of_the_mean_size": 6.6, "mean_absolute_difference_in_changes_between_members_as_percent_of_their_mean_size": 7.3}}}]}